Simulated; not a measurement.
{"material": "P6₃mc CdS(10-10) on Fm-3m PbSe(100)", "family": "junctions of semiconductors and insulators", "design": {"substrate": "PbSe", "film": "CdS", "fit": 1}, "method": "One abrupt interface between two stoichiometric slabs in vacuum, at 0 K, with the film strained to the substrate. Indices are on the axes of each space group's standard setting. Each crystal was relaxed beforehand in r²SCAN+rVV10 in VASP. The learned potential PET-MAD ranked its faces and endings, and with D3 chose the arrangement, and but for magnetic metals and some other magnets set the film's thinning and inner displacements and each slab's far face, which DFT holds as they are. r²SCAN+rVV10 in our DFT code (PAW, 480 eV, dipole correction) relaxed up to 6 Å on each side of the interface, and the same atoms of each slab alone, for up to three pairs of endings. The values are those of the pair with the highest work of separation less the cost of its two cuts, which is the potential's less what the bare slabs gain in DFT. Band edges are those of the unstrained bulk crystals in HSE06, plus any spin–orbit shift, lined up by the atoms' potentials in each slab's middle, and followed to the interface along any field there. The spin–orbit shifts of PbSe are HSE06's own, on that build. They're how far the whole zone's edges move, against the mean potential, when the coupling is turned on. The spin–orbit shifts of CdS are from r²SCAN in VASP.", "check_against_measurements": {"summary": "The valence offsets were compared with published measurements on 103 pairs, whatever face was measured, and the conduction offsets on 40, many of them derived from measured gaps. They were 0.91 and 0.93 eV off (root mean square). Half of the valence offsets were within 0.38 eV, but 19 missed by over 1 eV, and the worst by 3.9 eV. Sorted afterwards, those with a face that is said to be made neutral by a partly filled plane, or with a warning of a field, did no better than predicting no change, and those with a gap of over 6 eV were about 1.2 eV off. The work and the dipole are unchecked. About a fifth of the library was added after this comparison: most of its magnets, ordered alloys and semimetals, every crystal of over 24 atoms, and those with Pr, Nd or a noble gas.", "properties": {"valence offset": {"bar": "missed, with a mean error in a change of 0.92 eV, against a bar of 0.35 and 1.76 for predicting no change", "least_change_taken_as_resolved": "0.95 eV"}, "conduction offset": {"bar": "missed, with a mean error in a change of 0.70 eV, against a bar of 0.35 and 1.42 for predicting no change", "least_change_taken_as_resolved": "0.95 eV"}}}, "known_limit": "Our DFT code often warns that a k-mesh, which is shifted off Γ, lacks the crystal's symmetry. For 107 bulk crystals with that warning, the HSE06 gaps were within 0.1 eV of VASP's. Its effect on the slabs is untested.", "warnings": ["Nothing tests how far the two crystals would react in time, or whether this interface could be grown. Other faces, endings or oxygen contents can give very different values."], "caution": "Some of these results are doubtful; see the notes after them.", "substrate": {"formula": "PbSe", "space_group": "Fm-3m", "lattice_lengths_A": [6.145, 6.145, 6.145], "face": "(100)", "cells_in_the_ending": 1, "outer_planes_before_relaxing": "PbSe, PbSe at 3.1 Å", "on_the_relaxed_bare_face": "each element's outermost atom lies at a depth of 0.0 Å for Se and 0.0 Å for Pb", "hse06_gap_eV": 0.15, "r2scan_rvv10_gap_without_spin_orbit_coupling_eV": 0.57, "spin_orbit_coupling_included": true, "bare_ionisation_energy_eV": 4.46, "bare_electron_affinity_eV": 4.3}, "film": {"formula": "CdS", "space_group": "P6_3mc", "lattice_lengths_A": [4.149, 4.149, 6.761], "face": "(10-10)", "cells_in_the_ending": 1, "outer_planes_before_relaxing": "CdS, CdS at 1.2 Å", "on_the_relaxed_bare_face": "each element's outermost atom lies at a depth of 0.0 Å for S and 0.7 Å for Cd", "note": "The lattice lengths are the unstrained crystal's, and the bare levels the strained film's.", "hse06_gap_eV": 2.19, "r2scan_rvv10_gap_without_spin_orbit_coupling_eV": 1.59, "spin_orbit_coupling_included": true, "bare_ionisation_energy_eV": 6.69, "bare_electron_affinity_eV": 4.5}, "fit": "2 cells of CdS(10-10) on 3 of PbSe(100), with [1-210] along [011], in 56.6 Å² and 96 atoms; the film is strained by +4.7% and −3.6% in the plane and −0.9% along its normal", "values": {"valence_offset_eV": -1.59, "conduction_offset_eV": 0.45, "work_of_separation_J_per_m2": 0.48, "shortest_distance_across_A": 2.78, "interface_dipole_eV": 0.64, "alignment": "straddling (type I), with the lower conduction edge in PbSe and the higher valence edge in PbSe"}, "standard_errors": {}, "definitions": {"valence_offset_eV": "The film's valence edge less the substrate's.", "conduction_offset_eV": "The film's conduction edge less the substrate's.", "work_of_separation_J_per_m2": "The energy to part the interface into two relaxed slabs, with the film still strained.", "shortest_distance_across_A": "The shortest distance between an atom of the substrate and one of the film.", "interface_dipole_eV": "How far joining raises the film's levels against the substrate's, from where a common vacuum level puts them."}, "search": ["the learned potential PET-MAD, with D3's dispersion, relaxed 32 placings, and has a work of separation of 0.51 J/m² for this one", "PbSe ends, before relaxing and in one cell of its face, in PbSe, PbSe at 3.1 Å", "CdS ends, before relaxing and in one cell of its face, in CdS, CdS at 1.2 Å"], "other_endings": [], "bonding": "shortest distance across 2.78 Å (Cd–Se, the film's atom first); contacts within 1.17 times their covalent radii and 0.7 Å of both atoms' shortest: Cd–Se 1.8 per nm² at 2.78 Å, S–Pb 1.8 per nm² at 2.92 Å", "structure": {"cell_A": [[4.345, 0.0, 0.0], [0.0, 13.036, 0.0], [0.0, 0.0, 57.6]], "symbols": "Pb Se Pb Se Pb Se Pb Se Pb Se Pb Se Pb Se Pb Se Pb Se Pb Se Pb Se Pb Se Pb Se Pb Se Pb Se Pb Se Pb Se Pb Se Pb Se Pb Se Pb Se Pb Se Pb Se Pb Se Cd S Cd S Cd S Cd S Cd S Cd S Cd S Cd S Cd S Cd S Cd S Cd S Cd S Cd S Cd S Cd S Cd S Cd S Cd S Cd S Cd S Cd S Cd S Cd S", "substrate_atoms": 48, "positions_from_the_learned_potential_A": [[2.17, 2.17, 7.17], [4.34, 13.03, 7.15], [4.34, 13.04, 10.05], [2.17, 2.17, 10.05], [2.17, 2.17, 13.26], [0.0, 0.0, 13.26], [0.0, 0.0, 16.33], [2.17, 2.17, 16.33], [2.17, 2.17, 19.4], [0.0, 0.0, 19.4], [0.0, 0.0, 22.47], [2.17, 2.17, 22.47], [2.17, 2.2, 25.62], [0.0, 13.02, 25.65], [0.02, 12.98, 28.51], [2.16, 2.09, 28.49], [2.17, 6.52, 7.17], [4.34, 4.34, 7.15], [4.34, 4.34, 10.05], [2.17, 6.51, 10.05], [2.17, 6.52, 13.26], [0.0, 4.35, 13.26], [0.0, 4.35, 16.33], [2.17, 6.52, 16.33], [2.17, 6.52, 19.4], [0.0, 4.35, 19.4], [0.0, 4.35, 22.47], [2.17, 6.52, 22.47], [2.12, 6.5, 25.71], [4.33, 4.35, 25.62], [0.07, 4.17, 28.73], [2.01, 6.49, 28.88], [2.17, 10.86, 7.17], [4.34, 8.68, 7.15], [4.34, 8.69, 10.05], [2.17, 10.86, 10.05], [2.17, 10.86, 13.26], [0.0, 8.69, 13.26], [0.0, 8.69, 16.33], [2.17, 10.86, 16.33], [2.17, 10.86, 19.4], [0.0, 8.69, 19.4], [0.0, 8.69, 22.47], [2.17, 10.86, 22.47], [2.17, 10.81, 25.6], [4.33, 8.66, 25.52], [0.03, 8.81, 28.64], [2.15, 10.88, 28.49], [0.59, 10.46, 49.76], [0.59, 6.26, 50.45], [2.76, 6.8, 49.28], [2.76, 9.38, 49.18], [2.76, 10.1, 46.73], [2.76, 6.12, 46.78], [0.58, 6.79, 45.64], [0.58, 9.34, 45.68], [0.58, 10.05, 43.24], [0.58, 6.08, 43.2], [2.76, 6.79, 42.08], [2.76, 9.34, 42.12], [2.76, 10.05, 39.68], [2.76, 6.08, 39.64], [0.58, 6.79, 38.52], [0.58, 9.34, 38.56], [0.58, 10.05, 36.12], [0.58, 6.08, 36.08], [2.76, 6.86, 35.02], [2.75, 9.4, 34.99], [2.68, 9.99, 32.52], [3.0, 6.19, 32.58], [0.86, 6.84, 31.43], [0.5, 9.36, 31.42], [0.59, 3.95, 49.76], [0.59, 12.78, 50.45], [2.76, 0.28, 49.28], [2.76, 2.87, 49.18], [2.76, 3.58, 46.73], [2.76, 12.64, 46.78], [0.58, 0.27, 45.64], [0.58, 2.82, 45.68], [0.58, 3.53, 43.24], [0.58, 12.6, 43.2], [2.76, 0.27, 42.08], [2.76, 2.82, 42.12], [2.76, 3.53, 39.68], [2.76, 12.6, 39.64], [0.58, 0.27, 38.52], [0.58, 2.82, 38.56], [0.58, 3.53, 36.12], [0.58, 12.6, 36.08], [2.76, 0.25, 34.99], [2.75, 2.8, 35.03], [2.69, 3.68, 32.68], [2.75, 12.61, 32.48], [0.59, 0.66, 31.87], [0.51, 3.09, 31.49]], "relaxed_positions_A": [[2.17, 2.17, 7.17], [4.34, 13.03, 7.15], [4.34, 13.04, 10.05], [2.17, 2.17, 10.05], [2.17, 2.17, 13.26], [0.0, 0.0, 13.26], [0.0, 0.0, 16.33], [2.17, 2.17, 16.33], [2.17, 2.17, 19.4], [0.0, 0.0, 19.4], [0.0, 0.0, 22.47], [2.17, 2.17, 22.47], [2.17, 2.2, 25.59], [-0.01, 13.02, 25.63], [-0.0, 12.99, 28.47], [2.17, 2.1, 28.49], [2.17, 6.52, 7.17], [4.34, 4.34, 7.15], [4.34, 4.34, 10.05], [2.17, 6.51, 10.05], [2.17, 6.52, 13.26], [0.0, 4.35, 13.26], [0.0, 4.35, 16.33], [2.17, 6.52, 16.33], [2.17, 6.52, 19.4], [0.0, 4.35, 19.4], [0.0, 4.35, 22.47], [2.17, 6.52, 22.47], [2.12, 6.51, 25.63], [4.33, 4.36, 25.62], [0.05, 4.16, 28.69], [2.02, 6.5, 28.87], [2.17, 10.86, 7.17], [4.34, 8.68, 7.15], [4.34, 8.69, 10.05], [2.17, 10.86, 10.05], [2.17, 10.86, 13.26], [0.0, 8.69, 13.26], [0.0, 8.69, 16.33], [2.17, 10.86, 16.33], [2.17, 10.86, 19.4], [0.0, 8.69, 19.4], [0.0, 8.69, 22.47], [2.17, 10.86, 22.47], [2.16, 10.81, 25.58], [4.33, 8.66, 25.53], [0.01, 8.81, 28.61], [2.15, 10.9, 28.5], [0.6, 10.51, 49.75], [0.6, 6.31, 50.44], [2.77, 6.84, 49.27], [2.77, 9.43, 49.17], [2.77, 10.14, 46.72], [2.77, 6.16, 46.77], [0.6, 6.83, 45.63], [0.6, 9.38, 45.67], [0.6, 10.09, 43.23], [0.6, 6.13, 43.19], [2.77, 6.83, 42.07], [2.77, 9.38, 42.11], [2.77, 10.09, 39.67], [2.77, 6.13, 39.63], [0.6, 6.83, 38.51], [0.6, 9.38, 38.55], [0.6, 10.09, 36.11], [0.6, 6.13, 36.07], [2.77, 6.89, 34.99], [2.76, 9.43, 34.99], [2.69, 10.0, 32.5], [3.03, 6.18, 32.57], [0.89, 6.84, 31.39], [0.51, 9.36, 31.42], [0.6, 3.99, 49.75], [0.6, 12.82, 50.44], [2.77, 0.32, 49.27], [2.77, 2.91, 49.17], [2.77, 3.62, 46.72], [2.77, 12.68, 46.77], [0.6, 0.31, 45.63], [0.6, 2.87, 45.67], [0.6, 3.57, 43.23], [0.6, 12.65, 43.19], [2.77, 0.31, 42.07], [2.77, 2.87, 42.11], [2.77, 3.57, 39.67], [2.77, 12.65, 39.63], [0.6, 0.31, 38.51], [0.6, 2.87, 38.55], [0.6, 3.57, 36.11], [0.6, 12.65, 36.07], [2.77, 0.29, 34.96], [2.76, 2.83, 35.03], [2.69, 3.68, 32.65], [2.78, 12.61, 32.47], [0.62, 0.64, 31.79], [0.51, 3.07, 31.49]], "largest_force_eV_per_A": 0.038}, "notes_on_the_results": {"warnings": ["Spin–orbit coupling may close or invert PbSe's gap, so its edges may be out by a few tenths of an eV.", "The comparison with measurements had no search of the whole zone, and took every spin–orbit shift from r²SCAN, so it doesn't test how the edges of PbSe are found here."]}, "run_times": ["structure search with the learned potential PET-MAD and D3 (96 atoms): 86 s on 16 vCPUs (Intel Xeon).", "r²SCAN+rVV10 potentials and edges of a bulk crystal in our DFT code, 2 runs (2 to 4 atoms): 4 to 5 s each on 16 vCPUs (AMD EPYC, Intel Xeon).", "HSE06 band edges of a bulk crystal in our DFT code, 2 runs (2 to 4 atoms): 6 to 23 s each on 16 vCPUs (AMD EPYC, Intel Xeon).", "r²SCAN+rVV10 relaxation of a slab in our DFT code, 3 runs (48 to 96 atoms): 27 to 297 s each on 16 vCPUs (AMD EPYC, Intel Xeon).", "r²SCAN+rVV10 single point of a slab in our DFT code, 3 runs (48 to 96 atoms): 23 to 121 s each on 16 vCPUs (AMD EPYC, Intel Xeon).", "HSE06 band edges of PbSe, at listed points and over the zone, in our DFT code (2 atoms): 9 s on 16 vCPUs (Intel Xeon).", "HSE06 band edges of PbSe over the zone, without and with spin–orbit coupling, each started from r²SCAN, in our DFT code (2 atoms): 41 s on 16 vCPUs (Intel Xeon).", "HSE06 band edges of CdS, at listed points and over the zone, in our DFT code (4 atoms): 12 s on 16 vCPUs (AMD EPYC)."]}